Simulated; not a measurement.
{"formula": "Au2Ga2Al", "space_group": "P6_3/mmc", "property": "orbital make-up of the electronic states", "method": {"name": "r²SCAN, with Löwdin's projections of the states", "program": "our DFT code", "known_error": "In our tests on 61 crystals, our DFT code and VASP agreed within 0.05 eV on a centre and 1 point on a share nine times in ten, but another choice of orbitals often changes a share by 10 to 60% of itself, and typically moves a centre by 0.1 eV, or by 0.3 for an early metal's d and 0.7 for a metal's p."}, "notes": ["Our DFT code projects the states on free atoms' orbitals, made orthogonal by Löwdin's method, and our own script averages over energy, so counts and shares are approximate.", "A shell's centre is the mean energy of the middle 80% of its filled states, over all its element's atoms, and its marks are the means around their 10% and 90% points. Its count includes its share of the bonds, so a formally empty shell has one too.", "Energies are from the Fermi level, and states are counted down to −12 eV, or −17 for Ga 4s, Ga 4p and Al 3p. A shell may have gaps between its marks, so its centre is a mean and needn't be a level. Weight in a distant band can pull a mark far out, and the centre too.", "Densities of states are of both spins, and are converged to about 5%, except beside narrow peaks and in dips. Those at the Fermi level are averaged over about 0.1 eV, so beside a steep edge they take in its tail.", "The rest of the states lies in shells that aren't named, such as most elements' outer s, or in no orbital, as between the atoms. Most metals' empty p shells aren't projected on, so their neighbours' counts and shares take in part of that weight.", "These states are calculated without spin–orbit coupling, which would split Au 5d."], "structure": {"cell": {"a": 4.069, "c": 12.923}, "sites": [["Au", "4f", "1/3", "2/3", 0.1445], ["Ga", "4f", "1/3", "2/3", 0.5601], ["Al", "2b", 0, 0, 0.25]], "relaxed_in": "r²SCAN", "starting_structure": "a guess, made by putting other elements into another crystal's structure, and relaxing or resizing it with learned potentials"}, "values": {"filled_shells": {"Au 5d": {"electrons_per_atom": 9.5, "centre_eV": -5.67, "lower_mark_eV": -7.1, "upper_mark_eV": -4.2}, "Ga 4s": {"electrons_per_atom": 1.2, "centre_eV": -6.49, "lower_mark_eV": -10.0, "upper_mark_eV": -1.5}, "Ga 4p": {"electrons_per_atom": 2.1, "centre_eV": -3.94, "lower_mark_eV": -8.5, "upper_mark_eV": -0.6}, "Al 3p": {"electrons_per_atom": 2.1, "centre_eV": -3.78, "lower_mark_eV": -8.0, "upper_mark_eV": -0.6}}, "states_at_the_fermi_level_per_eV_per_atom": 0.25, "mean_states_per_eV_per_atom_in_ranges_from_the_fermi_level": {"−1.5 to 0 eV": 0.36, "−0.3 to 0 eV": 0.28, "0 to 0.3 eV": 0.25, "0 to 1.5 eV": 0.25}, "shares_at_the_fermi_level_percent": {"Ga 4p": 44, "Al 3p": 21, "Au 5d": 11, "Ga 4s": 10, "the rest": 14}, "states_at_the_fermi_level_per_eV_per_atom_of_its_element": {"Au 5d": 0.069, "Ga 4s": 0.066, "Ga 4p": 0.28, "Al 3p": 0.26}}, "ground_state": {"method": "r²SCAN", "program": "our DFT code", "energy_above_hull_meV_per_atom": 23, "magnetic_order": "none"}, "notes_on_the_results": {"notes": ["Within 1.5 eV of the Fermi level the density of states, per eV and atom and averaged over about 0.1 eV, is highest (0.48) at −0.95 eV. Within 1.5 eV of the Fermi level it is lowest (0.23) at +0.65 eV."]}, "run_times": {"this_property": ["Our DFT code, r²SCAN single point with density of states (10 atoms, 300 k-points, 1,805-point k-mesh for the density of states): 12 s on 16 vCPUs (AMD EPYC)."]}}